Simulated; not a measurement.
{"formula": "NaEuP2S6", "space_group": "P-1", "property": "orbital make-up of the electronic states", "method": {"name": "r²SCAN, with Löwdin's projections of the states", "program": "our DFT code", "known_error": "In our tests on 61 crystals, our DFT code and VASP agreed within 0.05 eV on a centre and 1 point on a share nine times in ten, but another choice of orbitals often changes a share by 10 to 60% of itself, and typically moves a centre by 0.1 eV, or by 0.3 for an early metal's d and 0.7 for a metal's p."}, "notes": ["Our DFT code projects the states on free atoms' orbitals, made orthogonal by Löwdin's method, and our own script averages over energy, so counts and shares are approximate.", "A shell's centre is the mean energy of the middle 80% of its filled states, over all its element's atoms, and its marks are the means around their 10% and 90% points. Its count includes its share of the bonds, so a formally empty shell has one too.", "Energies are from the Fermi level, and states are counted down to −12 eV, or −17 for Eu 5d, P 3p and S 3p. A shell may have gaps between its marks, so its centre is a mean and needn't be a level. Weight in a distant band can pull a mark far out, and the centre too.", "Densities of states are of both spins, and are converged to about 5%, except beside narrow peaks and in dips. Those at the Fermi level are averaged over about 0.1 eV, so beside a steep edge they take in its tail.", "The rest of the states lies in shells that aren't named, such as most elements' outer s, or in no orbital, as between the atoms. Most metals' empty p shells aren't projected on, so their neighbours' counts and shares take in part of that weight.", "The d shell of Eu is wide enough to take in part of the neighbours' states, so its weight in the filled states and at the Fermi level can be too high.", "These states are calculated without spin–orbit coupling, which would split Eu 4f.", "The remaining notes are on the crystal's structure and ground state.", "r²SCAN can make the volume of a compound of divalent Eu 5% too small.", "r²SCAN can choose the wrong magnetic order in a metal."], "caution": "The crystal's structure or ground state is in some doubt; see the notes after the results.", "values": {"filled_shells": {"Eu 5d": {"electrons_per_atom": 1.6, "centre_eV": null, "lower_mark_eV": null, "upper_mark_eV": -0.7}, "Eu 4f": {"electrons_per_atom": 6.5, "centre_eV": -0.84, "lower_mark_eV": -1.3, "upper_mark_eV": -0.4}, "P 3p": {"electrons_per_atom": 2.9, "centre_eV": null, "lower_mark_eV": null, "upper_mark_eV": -2.8}, "S 3p": {"electrons_per_atom": 4.6, "centre_eV": -2.09, "lower_mark_eV": -5.4, "upper_mark_eV": -0.5}}, "states_at_the_fermi_level_per_eV_per_atom": 0.55, "mean_states_per_eV_per_atom_in_ranges_from_the_fermi_level": {"−1.5 to 0 eV": 1.27, "−0.3 to 0 eV": 0.59, "0 to 0.3 eV": 0.33, "0 to 1.5 eV": 0.066}, "shares_at_the_fermi_level_percent": {"Eu 4f": 52, "S 3p": 43, "P 3p": 2, "Eu 5d": 1, "the rest": 2}, "states_at_the_fermi_level_per_eV_per_atom_of_its_element": {"Eu 5d": 0.079, "Eu 4f": 2.86, "P 3p": 0.042, "S 3p": 0.39}}, "structure": {"cell": {"a": 7.038, "b": 7.313, "c": 9.228, "alpha": 87.45, "beta": 87.35, "gamma": 88.48}, "sites": [["Na", "2i", 0.0278, 0.1019, 0.211], ["Eu", "2i", 0.4862, 0.6168, 0.2496], ["P", "2i", 0.145, 0.5385, 0.5339], ["P", "2i", 0.4359, 0.8914, 0.9363], ["S", "2i", 0.1299, 0.5375, 0.7522], ["S", "2i", 0.1949, 0.7843, 0.435], ["S", "2i", 0.2084, 0.8012, 0.0595], ["S", "2i", 0.3255, 0.3394, 0.4592], ["S", "2i", 0.3567, 0.3081, 0.0647], ["S", "2i", 0.3725, 0.0088, 0.7431]], "relaxed_in": "r²SCAN", "starting_structure": "a guess, made by putting other elements into another crystal's structure, and relaxing or resizing it with learned potentials"}, "ground_state": {"method": "r²SCAN", "program": "our DFT code", "energy_above_hull_meV_per_atom": 17, "magnetic_order": "ferromagnetic"}, "notes_on_the_results": {"notes": ["Part of Eu 5d lies far down, among the s bands, which pull its lower mark down to −13.2 eV, and can pull its centre too, which comes out at −4.05 eV, so neither is given as a value.", "Part of P 3p lies far down, among the s bands, which pull its lower mark down to −12.7 eV, and can pull its centre too, which comes out at −6.95 eV, so neither is given as a value.", "Within 1.5 eV of the Fermi level the density of states, per eV and atom and averaged over about 0.1 eV, is highest (1.80) at −0.60 eV. It stays above half of that from −1.93 to −0.33 eV, which reaches beyond those 1.5 eV. Within 1.5 eV of the Fermi level it is lowest (0.000) at the upper end of that range.", "The remaining notes are on the crystal's structure and ground state.", "r²SCAN puts europium's filled 4f states too high, which often closes a gap, and then makes its magnetic order unreliable. In that functional the crystal's electrons nearly fill whole bands, so the real one may well be a semiconductor."]}, "run_times": {"this_property": ["Our DFT code, r²SCAN single point with density of states (20 atoms, 100 k-points, 630-point k-mesh for the density of states, spin-polarised): 13 min on 16 vCPUs (Intel Xeon)."]}}